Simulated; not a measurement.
{"series": "S at the grain boundaries of W (bcc)", "what_changes": "the boundary", "about": "These values are gathered from the members' own records, and the series may have further members that aren't given here. A pair of members is compared in the methods that have both. The methods disagree on it if two put it in opposite orders, each by more than any stated margin, and it's otherwise too close to tell if one is within that margin. Signs are counted likewise. A percentage is null where the mean size is within the margin. Agreement between methods doesn't show that they're right.", "quantities": [{"quantity": "segregation energy, in eV: the guest's lowest form at the boundary less its lowest in the bulk, so negative where it's bound", "methods_and_checks": ["r²SCAN relaxations, from a learned potential's search, with the other methods as single points on those structures, scaled to their own lattices. They're at 0 K, with one guest in a small periodic cell. In our tests on 14 cases in metals, twice the area moved the lowest segregation energy by 0.04 eV on average (6% of the mean size, and at most 0.20 eV), and the change in the work of separation by 0.05 eV on average (5% of the mean size, and at most 0.39 eV). Harder searches on other potentials found a form over 0.05 eV lower, in the bulk or at the boundary, in none of 40 random cases, and on the faces in 1 of 40. This sort missed its lab check, of segregation energies in metals. Differences between guests' enthalpies in one metal were off by 0.43 eV, or 139% of their measured size. The median of three of our higher-energy boundaries stood for a polycrystal. Ours is the lowest site's energy at 0 K, while a measurement is made hot, and averages over many sites."], "members": [{"member": "Σ3 (112)[1-10] symmetric tilt boundary", "r²SCAN": -0.74, "PBEsol": -0.55, "RPBE": -0.56}, {"member": "Σ5 (310)[001] symmetric tilt boundary", "r²SCAN": -3.02, "PBEsol": -2.76, "RPBE": -2.58}, {"member": "Σ3 (111)[1-10] symmetric tilt boundary", "r²SCAN": -3.17, "PBEsol": -2.77, "RPBE": -2.67}, {"member": "Σ9 (114)[1-10] symmetric tilt boundary", "r²SCAN": -3.71, "PBEsol": -3.29, "RPBE": -3.22}, {"member": "Σ5 (210)[001] symmetric tilt boundary", "r²SCAN": -3.61, "PBEsol": -3.15, "RPBE": -3.12}], "agreement": {"margin": 0.05, "all methods": {"on_each_member's_sign": {"agree": 5, "disagree": 0}, "on_each_pair's_order": {"agree": 9, "disagree": 0, "too_close_to_tell": 1}}, "PBEsol against r²SCAN": {"on_each_member's_sign": {"agree": 5, "disagree": 0}, "on_each_pair's_order": {"agree": 9, "disagree": 0, "too_close_to_tell": 1}, "mean_difference": 0.346, "mean_absolute_difference_as_percent_of_the_mean_size": 12.1, "mean_absolute_difference_in_changes_between_members_as_percent_of_their_mean_size": 10.7}, "RPBE against r²SCAN": {"on_each_member's_sign": {"agree": 5, "disagree": 0}, "on_each_pair's_order": {"agree": 10, "disagree": 0}, "mean_difference": 0.42, "mean_absolute_difference_as_percent_of_the_mean_size": 14.7, "mean_absolute_difference_in_changes_between_members_as_percent_of_their_mean_size": 10.6}}}, {"quantity": "change in the ideal work of separation, in eV for each guest, when the boundary is parted into two free faces, with the guest in its lowest form on or just under either face", "methods_and_checks": ["r²SCAN relaxations, from a learned potential's search, with the other methods as single points on those structures, scaled to their own lattices. They're at 0 K, with one guest in a small periodic cell. In our tests on 14 cases in metals, twice the area moved the lowest segregation energy by 0.04 eV on average (6% of the mean size, and at most 0.20 eV), and the change in the work of separation by 0.05 eV on average (5% of the mean size, and at most 0.39 eV). Harder searches on other potentials found a form over 0.05 eV lower, in the bulk or at the boundary, in none of 40 random cases, and on the faces in 1 of 40. This sort passed its lab check, of the sign of a guest's effect on cohesion in metals. Most of those measurements are loose, and the size of the change is unchecked."], "members": [{"member": "Σ3 (112)[1-10] symmetric tilt boundary", "r²SCAN": -4.89, "PBEsol": -4.28, "RPBE": -4.66}, {"member": "Σ5 (310)[001] symmetric tilt boundary", "r²SCAN": -3.2, "PBEsol": -2.67, "RPBE": -3.13}, {"member": "Σ3 (111)[1-10] symmetric tilt boundary", "r²SCAN": -2.17, "PBEsol": -1.91, "RPBE": -2.17}, {"member": "Σ9 (114)[1-10] symmetric tilt boundary", "r²SCAN": -2.61, "PBEsol": -2.3, "RPBE": -2.52}, {"member": "Σ5 (210)[001] symmetric tilt boundary", "r²SCAN": -2.65, "PBEsol": -2.46, "RPBE": -2.49}], "agreement": {"margin": 0.05, "all methods": {"on_each_member's_sign": {"agree": 5, "disagree": 0}, "on_each_pair's_order": {"agree": 9, "disagree": 0, "too_close_to_tell": 1}}, "PBEsol against r²SCAN": {"on_each_member's_sign": {"agree": 5, "disagree": 0}, "on_each_pair's_order": {"agree": 9, "disagree": 0, "too_close_to_tell": 1}, "mean_difference": 0.38, "mean_absolute_difference_as_percent_of_the_mean_size": 12.2, "mean_absolute_difference_in_changes_between_members_as_percent_of_their_mean_size": 18.4}, "RPBE against r²SCAN": {"on_each_member's_sign": {"agree": 5, "disagree": 0}, "on_each_pair's_order": {"agree": 9, "disagree": 0, "too_close_to_tell": 1}, "mean_difference": 0.11, "mean_absolute_difference_as_percent_of_the_mean_size": 3.5, "mean_absolute_difference_in_changes_between_members_as_percent_of_their_mean_size": 9.1}}}]}